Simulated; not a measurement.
{"series": "Clusters of 5 atoms on monolayer MoS₂", "what_changes": "the metal", "about": "These values are gathered from the members' own records, and the series may have further members that aren't given here. A pair of members is compared in the methods that have both. The methods disagree on it if two put it in opposite orders, each by more than any stated margin, and it's otherwise too close to tell if one is within that margin. Signs are counted likewise. A percentage is null where the mean size is within the margin. Agreement between methods doesn't show that they're right.", "quantities": [{"quantity": "heaped less flat, for the whole cluster (positive if flat is lower), in eV", "methods_and_checks": ["Slab DFT in our DFT code, on the lowest flat and heaped clusters that a search with learned potentials and DFT found. Each semilocal method relaxed those, and any hybrid's or VASP's values are single points. A positive binding is a gain. One that breaks or much stretches a bond of the slab counts as reacted, and is used only where no other was found, or where most clusters react. A cluster is heaped if an atom sits on top of others, or stands over 1.2 Å above one and clearly further from the slab, so an upright one counts. Any other is called flat, and can be tilted, puckered or even three-dimensional. Either may be a saddle. This method missed our own marks against measurements. In r²SCAN+rVV10, dimers' binding on metals had a median error of 47% (0.09 eV; always guessing the measured median gives 34%), too strong in 6 of 14, with the right sign in 10 of 11 changes over 0.1 eV. Lone atoms' binding, nearly all on metals, had a median error of 26% (0.53 eV; always guessing the measured median gives 15%), too strong in 21 of 26, with the right sign in 48 of 62 changes over 0.1 eV. Whether the flat cluster of six is the lower gave the observed wetting in 50 of 59 pairs, and wrongly said 'wets' in 9 and 'does not wet' in 0, while guessing that metals alone are wetted gets 50. No nitride, silica or passivated face was among these. The search can miss a form's lowest cluster, and the slab, its mesh or a sheet's cell can be too small. A search of twice the effort from another seed, on 25 random pairs whose surface mostly stays intact, ended over 0.1 eV lower for 8 of 129 structures and as much higher for 1 (by at most 1.2 eV, or 11% of that one's binding against free atoms). It found 6 forms that the first hadn't, and missed 3. With a denser mesh (and a metal one layer thicker) or a wider sheet, the binding per atom of 12 clusters of four against free atoms moved by at most 0.09 eV (2%). Heaped less flat moved by at most 0.11 eV (10% of its mean size), but for one case whose new search missed the lowest heap, by 2.0 eV."], "members": [{"member": "Ag", "note": "Its flat form's atoms differ in height by 1.1 Å, so that form isn't a level layer. Its own record lists doubts.", "r²SCAN+rVV10": -0.03, "PBEsol": -0.04, "rev-vdW-DF2": -0.03}, {"member": "Al", "note": "Its own record lists doubts.", "r²SCAN+rVV10": 0.1, "PBEsol": -0.18, "rev-vdW-DF2": 0.05}, {"member": "Au", "note": "Its flat form's atoms differ in height by 1.1 Å, so that form isn't a level layer. Its own record lists doubts.", "r²SCAN+rVV10": -0.29, "PBEsol": -0.33, "rev-vdW-DF2": -0.3}, {"member": "Bi", "note": "Its own record lists doubts.", "r²SCAN+rVV10": -0.92, "PBEsol": -1.11, "rev-vdW-DF2": -0.87}, {"member": "Cu", "r²SCAN+rVV10": -0.02, "PBEsol": 0.0, "rev-vdW-DF2": 0.0}, {"member": "Fe", "note": "Its flat form's atoms differ in height by 0.9 Å, so that form isn't a level layer. A reacted structure lies 1.0 eV lower in r²SCAN+rVV10. Its own record lists doubts.", "r²SCAN+rVV10": -0.87, "PBEsol": -0.98, "rev-vdW-DF2": -1.03}, {"member": "In", "note": "Its own record lists doubts.", "r²SCAN+rVV10": 0.2, "PBEsol": 0.07, "rev-vdW-DF2": 0.2}, {"member": "Ir", "note": "Its flat form's atoms differ in height by 0.8 Å, so that form isn't a level layer. Its own record lists doubts.", "r²SCAN+rVV10": -1.27, "PBEsol": -1.26, "rev-vdW-DF2": -1.35}, {"member": "Mn", "note": "In PBEsol and rev-vdW-DF2 its lone adatom is another, from a wider search. Its own record lists doubts.", "r²SCAN+rVV10": -0.43, "PBEsol": -0.92, "rev-vdW-DF2": -0.91}, {"member": "Mo", "note": "Its flat form's atoms differ in height by 1.1 Å, so that form isn't a level layer. A reacted structure lies 0.9 eV lower in r²SCAN+rVV10. Its own record lists doubts.", "r²SCAN+rVV10": -1.64, "PBEsol": -1.69, "rev-vdW-DF2": -1.67}, {"member": "Nb", "note": "A reacted structure lies 4.0 eV lower in r²SCAN+rVV10. Its own record lists doubts.", "r²SCAN+rVV10": -1.07, "PBEsol": -1.06, "rev-vdW-DF2": -1.34}, {"member": "Ni", "note": "Its own record lists doubts.", "r²SCAN+rVV10": 0.67, "PBEsol": 0.84, "rev-vdW-DF2": 0.56}, {"member": "Pd", "note": "Its own record lists doubts.", "r²SCAN+rVV10": -0.05, "PBEsol": 0.05, "rev-vdW-DF2": -0.09}, {"member": "Pt", "note": "Its own record lists doubts.", "r²SCAN+rVV10": -1.24, "PBEsol": -1.16, "rev-vdW-DF2": -1.18}, {"member": "Re", "note": "Its own record lists doubts.", "r²SCAN+rVV10": -2.45, "PBEsol": -2.88, "rev-vdW-DF2": -2.3}, {"member": "Rh", "note": "Its own record lists doubts.", "r²SCAN+rVV10": -0.48, "PBEsol": 0.08, "rev-vdW-DF2": -0.17}, {"member": "Ru", "note": "Its own record lists doubts.", "r²SCAN+rVV10": -1.38, "PBEsol": -0.78, "rev-vdW-DF2": -1.32}, {"member": "Sb", "r²SCAN+rVV10": -0.91, "PBEsol": -1.01, "rev-vdW-DF2": -0.79}, {"member": "Sn", "note": "Its own record lists doubts.", "r²SCAN+rVV10": -0.66, "PBEsol": -0.68, "rev-vdW-DF2": -0.55}, {"member": "Ta", "note": "A reacted structure lies 5.1 eV lower in r²SCAN+rVV10. Its own record lists doubts.", "r²SCAN+rVV10": -1.25, "PBEsol": -1.26, "rev-vdW-DF2": -1.73}, {"member": "Ti", "note": "A reacted structure lies 4.2 eV lower in r²SCAN+rVV10. In PBEsol and rev-vdW-DF2 its lone adatom is another, from a wider search. Its own record lists doubts.", "r²SCAN+rVV10": 0.34, "PBEsol": 0.76, "rev-vdW-DF2": 0.5}, {"member": "W", "note": "Its flat form's atoms differ in height by 1.1 Å, so that form isn't a level layer. A reacted structure lies 0.6 eV lower in r²SCAN+rVV10. Its own record lists doubts.", "r²SCAN+rVV10": -2.3, "PBEsol": -2.47}, {"member": "Zn", "note": "Its own record lists doubts.", "r²SCAN+rVV10": 0.12, "PBEsol": 0.14, "rev-vdW-DF2": 0.12}]}, {"quantity": "binding per atom, against lone adatoms, in eV", "methods_and_checks": ["Slab DFT in our DFT code, on the lowest flat and heaped clusters that a search with learned potentials and DFT found. Each semilocal method relaxed those, and any hybrid's or VASP's values are single points. A positive binding is a gain. One that breaks or much stretches a bond of the slab counts as reacted, and is used only where no other was found, or where most clusters react. A cluster is heaped if an atom sits on top of others, or stands over 1.2 Å above one and clearly further from the slab, so an upright one counts. Any other is called flat, and can be tilted, puckered or even three-dimensional. Either may be a saddle. This method missed our own marks against measurements. In r²SCAN+rVV10, dimers' binding on metals had a median error of 47% (0.09 eV; always guessing the measured median gives 34%), too strong in 6 of 14, with the right sign in 10 of 11 changes over 0.1 eV. Lone atoms' binding, nearly all on metals, had a median error of 26% (0.53 eV; always guessing the measured median gives 15%), too strong in 21 of 26, with the right sign in 48 of 62 changes over 0.1 eV. Whether the flat cluster of six is the lower gave the observed wetting in 50 of 59 pairs, and wrongly said 'wets' in 9 and 'does not wet' in 0, while guessing that metals alone are wetted gets 50. No nitride, silica or passivated face was among these. The search can miss a form's lowest cluster, and the slab, its mesh or a sheet's cell can be too small. A search of twice the effort from another seed, on 25 random pairs whose surface mostly stays intact, ended over 0.1 eV lower for 8 of 129 structures and as much higher for 1 (by at most 1.2 eV, or 11% of that one's binding against free atoms). It found 6 forms that the first hadn't, and missed 3. With a denser mesh (and a metal one layer thicker) or a wider sheet, the binding per atom of 12 clusters of four against free atoms moved by at most 0.09 eV (2%). Heaped less flat moved by at most 0.11 eV (10% of its mean size), but for one case whose new search missed the lowest heap, by 2.0 eV."], "members": [{"member": "Ag", "note": "Its flat form's atoms differ in height by 1.1 Å, so that form isn't a level layer. Its own record lists doubts.", "r²SCAN+rVV10": 0.95, "PBEsol": 0.95, "rev-vdW-DF2": 0.89}, {"member": "Al", "note": "Its own record lists doubts.", "r²SCAN+rVV10": 0.71, "PBEsol": 0.72, "rev-vdW-DF2": 0.58}, {"member": "Au", "note": "Its flat form's atoms differ in height by 1.1 Å, so that form isn't a level layer. Its own record lists doubts.", "r²SCAN+rVV10": 1.32, "PBEsol": 1.38, "rev-vdW-DF2": 1.22}, {"member": "Bi", "note": "Its own record lists doubts.", "r²SCAN+rVV10": 1.68, "PBEsol": 2.02, "rev-vdW-DF2": 1.88}, {"member": "Cu", "r²SCAN+rVV10": 0.75, "PBEsol": 0.72, "rev-vdW-DF2": 0.8}, {"member": "Fe", "note": "Its flat form's atoms differ in height by 0.9 Å, so that form isn't a level layer. A reacted structure lies 1.0 eV lower in r²SCAN+rVV10. Its own record lists doubts.", "r²SCAN+rVV10": 0.78, "PBEsol": 0.82, "rev-vdW-DF2": 0.85}, {"member": "In", "note": "Its own record lists doubts.", "r²SCAN+rVV10": 0.48, "PBEsol": 0.56, "rev-vdW-DF2": 0.45}, {"member": "Ir", "note": "Its flat form's atoms differ in height by 0.8 Å, so that form isn't a level layer. Its own record lists doubts.", "r²SCAN+rVV10": 1.52, "PBEsol": 1.47, "rev-vdW-DF2": 1.52}, {"member": "Mn", "note": "In PBEsol and rev-vdW-DF2 its lone adatom is another, from a wider search. Its own record lists doubts.", "r²SCAN+rVV10": 0.81, "PBEsol": 0.93, "rev-vdW-DF2": 0.93}, {"member": "Mo", "note": "Its flat form's atoms differ in height by 1.1 Å, so that form isn't a level layer. A reacted structure lies 0.9 eV lower in r²SCAN+rVV10. Its own record lists doubts.", "r²SCAN+rVV10": 2.04}, {"member": "Nb", "note": "A reacted structure lies 4.0 eV lower in r²SCAN+rVV10. Its own record lists doubts.", "r²SCAN+rVV10": 1.82}, {"member": "Ni", "note": "Its own record lists doubts.", "r²SCAN+rVV10": 0.12, "PBEsol": 0.14, "rev-vdW-DF2": 0.12}, {"member": "Pd", "note": "Its own record lists doubts.", "r²SCAN+rVV10": 0.26, "PBEsol": 0.24, "rev-vdW-DF2": 0.26}, {"member": "Pt", "note": "Its own record lists doubts.", "r²SCAN+rVV10": 0.97, "PBEsol": 0.78, "rev-vdW-DF2": 0.92}, {"member": "Re", "note": "Its own record lists doubts.", "r²SCAN+rVV10": 2.87, "PBEsol": 3.02, "rev-vdW-DF2": 3.02}, {"member": "Rh", "note": "Its own record lists doubts.", "r²SCAN+rVV10": 0.73, "PBEsol": 0.75, "rev-vdW-DF2": 0.74}, {"member": "Ru", "note": "Its own record lists doubts.", "r²SCAN+rVV10": 1.18, "PBEsol": 1.32, "rev-vdW-DF2": 1.34}, {"member": "Sb", "r²SCAN+rVV10": 1.99, "PBEsol": 2.06, "rev-vdW-DF2": 1.93}, {"member": "Sn", "note": "Its own record lists doubts.", "r²SCAN+rVV10": 1.47, "PBEsol": 1.62, "rev-vdW-DF2": 1.44}, {"member": "Ta", "note": "A reacted structure lies 5.1 eV lower in r²SCAN+rVV10. Its own record lists doubts.", "r²SCAN+rVV10": 2.42, "PBEsol": 2.59, "rev-vdW-DF2": 2.53}, {"member": "Ti", "note": "A reacted structure lies 4.2 eV lower in r²SCAN+rVV10. In PBEsol and rev-vdW-DF2 its lone adatom is another, from a wider search. Its own record lists doubts.", "r²SCAN+rVV10": 1.11, "PBEsol": 1.36, "rev-vdW-DF2": 1.23}, {"member": "W", "note": "Its flat form's atoms differ in height by 1.1 Å, so that form isn't a level layer. A reacted structure lies 0.6 eV lower in r²SCAN+rVV10. Its own record lists doubts.", "r²SCAN+rVV10": 2.9}, {"member": "Zn", "note": "Its own record lists doubts.", "r²SCAN+rVV10": 0.37, "PBEsol": 0.38, "rev-vdW-DF2": 0.18}]}, {"quantity": "energy per atom over the bulk metal, in eV", "methods_and_checks": ["Slab DFT in our DFT code, on the lowest flat and heaped clusters that a search with learned potentials and DFT found. Each semilocal method relaxed those, and any hybrid's or VASP's values are single points. A positive binding is a gain. One that breaks or much stretches a bond of the slab counts as reacted, and is used only where no other was found, or where most clusters react. A cluster is heaped if an atom sits on top of others, or stands over 1.2 Å above one and clearly further from the slab, so an upright one counts. Any other is called flat, and can be tilted, puckered or even three-dimensional. Either may be a saddle. This method missed our own marks against measurements. In r²SCAN+rVV10, dimers' binding on metals had a median error of 47% (0.09 eV; always guessing the measured median gives 34%), too strong in 6 of 14, with the right sign in 10 of 11 changes over 0.1 eV. Lone atoms' binding, nearly all on metals, had a median error of 26% (0.53 eV; always guessing the measured median gives 15%), too strong in 21 of 26, with the right sign in 48 of 62 changes over 0.1 eV. Whether the flat cluster of six is the lower gave the observed wetting in 50 of 59 pairs, and wrongly said 'wets' in 9 and 'does not wet' in 0, while guessing that metals alone are wetted gets 50. No nitride, silica or passivated face was among these. The search can miss a form's lowest cluster, and the slab, its mesh or a sheet's cell can be too small. A search of twice the effort from another seed, on 25 random pairs whose surface mostly stays intact, ended over 0.1 eV lower for 8 of 129 structures and as much higher for 1 (by at most 1.2 eV, or 11% of that one's binding against free atoms). It found 6 forms that the first hadn't, and missed 3. With a denser mesh (and a metal one layer thicker) or a wider sheet, the binding per atom of 12 clusters of four against free atoms moved by at most 0.09 eV (2%). Heaped less flat moved by at most 0.11 eV (10% of its mean size), but for one case whose new search missed the lowest heap, by 2.0 eV."], "members": [{"member": "Ag", "note": "Its flat form's atoms differ in height by 1.1 Å, so that form isn't a level layer. Its own record lists doubts.", "r²SCAN+rVV10": 1.36, "PBEsol": 1.31, "rev-vdW-DF2": 1.17}, {"member": "Al", "note": "Its own record lists doubts.", "r²SCAN+rVV10": 1.5, "PBEsol": 1.44, "rev-vdW-DF2": 1.24}, {"member": "Au", "note": "Its flat form's atoms differ in height by 1.1 Å, so that form isn't a level layer. Its own record lists doubts.", "r²SCAN+rVV10": 1.46, "PBEsol": 1.36, "rev-vdW-DF2": 1.24}, {"member": "Cu", "r²SCAN+rVV10": 1.61, "PBEsol": 1.56, "rev-vdW-DF2": 1.4}, {"member": "Fe", "note": "Its flat form's atoms differ in height by 0.9 Å, so that form isn't a level layer. A reacted structure lies 1.0 eV lower in r²SCAN+rVV10. Its own record lists doubts.", "r²SCAN+rVV10": 2.04, "PBEsol": 1.96, "rev-vdW-DF2": 1.9}, {"member": "Ir", "note": "Its flat form's atoms differ in height by 0.8 Å, so that form isn't a level layer. Its own record lists doubts.", "r²SCAN+rVV10": 2.87, "PBEsol": 2.82, "rev-vdW-DF2": 2.74}, {"member": "Mo", "note": "Its flat form's atoms differ in height by 1.1 Å, so that form isn't a level layer. A reacted structure lies 0.9 eV lower in r²SCAN+rVV10. Its own record lists doubts.", "r²SCAN+rVV10": 2.79, "PBEsol": 2.71, "rev-vdW-DF2": 2.65}, {"member": "Nb", "note": "A reacted structure lies 4.0 eV lower in r²SCAN+rVV10. Its own record lists doubts.", "r²SCAN+rVV10": 2.3, "PBEsol": 2.28, "rev-vdW-DF2": 2.23}, {"member": "Ni", "note": "Its own record lists doubts.", "r²SCAN+rVV10": 1.45, "PBEsol": 1.28, "rev-vdW-DF2": 1.33}, {"member": "Pd", "note": "Its own record lists doubts.", "r²SCAN+rVV10": 1.53, "PBEsol": 1.42, "rev-vdW-DF2": 1.43}, {"member": "Pt", "note": "Its own record lists doubts.", "r²SCAN+rVV10": 2.04, "PBEsol": 2.02, "rev-vdW-DF2": 1.9}, {"member": "Re", "note": "Its own record lists doubts.", "r²SCAN+rVV10": 3.41, "PBEsol": 3.27, "rev-vdW-DF2": 3.2}, {"member": "Rh", "note": "Its own record lists doubts.", "r²SCAN+rVV10": 2.08, "PBEsol": 2.07, "rev-vdW-DF2": 2.1}, {"member": "Ru", "note": "Its own record lists doubts.", "r²SCAN+rVV10": 2.65, "PBEsol": 2.69, "rev-vdW-DF2": 2.63}, {"member": "Ta", "note": "A reacted structure lies 5.1 eV lower in r²SCAN+rVV10. Its own record lists doubts.", "r²SCAN+rVV10": 2.81, "PBEsol": 2.68, "rev-vdW-DF2": 2.6}, {"member": "Ti", "note": "A reacted structure lies 4.2 eV lower in r²SCAN+rVV10. In PBEsol and rev-vdW-DF2 its lone adatom is another, from a wider search. Its own record lists doubts.", "r²SCAN+rVV10": 1.34, "PBEsol": 1.31, "rev-vdW-DF2": 1.32}, {"member": "W", "note": "Its flat form's atoms differ in height by 1.1 Å, so that form isn't a level layer. A reacted structure lies 0.6 eV lower in r²SCAN+rVV10. Its own record lists doubts.", "r²SCAN+rVV10": 3.53, "PBEsol": 3.33, "rev-vdW-DF2": 3.24}, {"member": "Zn", "note": "Its own record lists doubts.", "r²SCAN+rVV10": 1.13, "PBEsol": 1.05, "rev-vdW-DF2": 0.77}], "agreement": {"margin": 0.04, "all methods": {"on_each_member's_sign": {"agree": 18, "disagree": 0}, "on_each_pair's_order": {"agree": 136, "disagree": 4, "too_close_to_tell": 13}}, "PBEsol against r²SCAN+rVV10": {"on_each_member's_sign": {"agree": 18, "disagree": 0}, "on_each_pair's_order": {"agree": 141, "disagree": 0, "too_close_to_tell": 12}, "mean_difference": -0.0744, "mean_absolute_difference_as_percent_of_the_mean_size": 3.7, "mean_absolute_difference_in_changes_between_members_as_percent_of_their_mean_size": 8.0}, "rev-vdW-DF2 against r²SCAN+rVV10": {"on_each_member's_sign": {"agree": 18, "disagree": 0}, "on_each_pair's_order": {"agree": 137, "disagree": 3, "too_close_to_tell": 13}, "mean_difference": -0.156, "mean_absolute_difference_as_percent_of_the_mean_size": 7.5, "mean_absolute_difference_in_changes_between_members_as_percent_of_their_mean_size": 13.2}}}]}